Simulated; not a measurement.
{"material": "F-43m ScPdSb(100) on Pa-3 MgSe₂(100)", "family": "junctions of semiconductors and insulators", "design": {"substrate": "MgSe2", "film": "ScPdSb", "fit": 1}, "method": "One abrupt interface between two stoichiometric slabs in vacuum, at 0 K, with the film strained to the substrate. Each crystal was relaxed beforehand in r²SCAN+rVV10 in VASP. The learned potential PET-MAD ranked its faces and endings, and with D3 chose the arrangement, and but for a ferromagnet set the film's thinning and inner displacements and each slab's far face, which DFT holds as they are. r²SCAN+rVV10 in our DFT code (PAW, 480 eV, dipole correction) relaxed up to 6 Å on each side of the interface, and the same atoms of each slab alone, for up to three pairs of endings. The values are those of the pair with the highest work of separation less what its two cuts cost in the potential. Band edges are those of the unstrained bulk crystals in HSE06, plus any spin–orbit shift from r²SCAN in VASP, lined up by the atoms' potentials in each slab's middle, and followed to the interface along any field there.", "check_against_measurements": {"summary": "The valence offsets were compared with published measurements on 103 pairs, whatever face was measured, and the conduction offsets on 40, many of them derived from measured gaps. They were 0.91 and 0.93 eV off (root mean square). Half of the valence offsets were within 0.38 eV, but 19 missed by over 1 eV, and the worst by 3.9 eV. Sorted afterwards, those with a face that is said to be made neutral by a partly filled plane, or with a warning of a field, did no better than predicting no change, and those with a gap of over 6 eV were about 1.2 eV off. The work and the dipole are unchecked. About a fifth of the library was added after this comparison: most of its magnets, ordered alloys and semimetals, every crystal of over 24 atoms, and those with Pr, Nd or a noble gas.", "properties": {"valence offset": {"bar": "missed, with a mean error in a change of 0.92 eV, against a bar of 0.35 and 1.76 for predicting no change", "least_change_taken_as_resolved": "0.95 eV"}, "conduction offset": {"bar": "missed, with a mean error in a change of 0.70 eV, against a bar of 0.35 and 1.42 for predicting no change", "least_change_taken_as_resolved": "0.95 eV"}}}, "known_limit": "Our DFT code often warns that a k-mesh, which is shifted off Γ, lacks the crystal's symmetry. For 107 bulk crystals with that warning, the HSE06 gaps were within 0.1 eV of VASP's. Its effect on the slabs is untested.", "warnings": ["ScPdSb's bare levels, and so the dipole, are those of its partly filled plane, and may be far from a real surface's.", "Nothing tests whether the two crystals would react, or whether this interface could be grown. Other faces, endings or oxygen contents can give very different values."], "substrate": {"formula": "MgSe2", "space_group": "Pa-3", "lattice_lengths_A": [6.441, 6.441, 6.441], "face": "(100)", "cells_in_the_ending": 1, "outer_planes_before_relaxing": "Se₂, Mg₂ at 0.7 Å, Se₂ at 1.4 Å", "hse06_gap_eV": 2.67, "spin_orbit_coupling_included": true, "bare_ionisation_energy_eV": 5.95, "bare_electron_affinity_eV": 3.29}, "film": {"formula": "ScPdSb", "space_group": "F-43m", "lattice_lengths_A": [6.328, 6.328, 6.328], "face": "(100)", "cells_in_the_ending": 2, "outer_planes_before_relaxing": "Pd, Sc₂Sb₂ at 1.6 Å", "hse06_gap_eV": 0.4, "spin_orbit_coupling_included": true, "bare_ionisation_energy_eV": 3.88, "bare_electron_affinity_eV": 3.48}, "fit": "2 cells of ScPdSb(100) on 1 of MgSe₂(100), with [001] along [010], in 41.5 Å² and 78 atoms; the film is strained by +1.8% and +1.8% in the plane and −1.7% along its normal", "values": {"valence_offset_eV": 1.91, "conduction_offset_eV": -0.35, "work_of_separation_J_per_m2": 1.35, "shortest_distance_across_A": 2.7, "interface_dipole_eV": -0.16, "alignment": "straddling (type I), with the lower conduction edge in ScPdSb and the higher valence edge in ScPdSb"}, "standard_errors": {}, "definitions": {"valence_offset_eV": "The film's valence edge less the substrate's.", "conduction_offset_eV": "The film's conduction edge less the substrate's.", "work_of_separation_J_per_m2": "The energy to part the interface into two relaxed slabs, with the film still strained.", "shortest_distance_across_A": "The shortest distance between an atom of the substrate and one of the film.", "interface_dipole_eV": "How far joining raises the film's levels against the substrate's, from where a common vacuum level puts them."}, "search": ["the learned potential PET-MAD, with D3's dispersion, relaxed 32 placings, and has a work of separation of 1.40 J/m² for this one", "MgSe₂ ends, before relaxing and in one cell of its face, in Se₂, Mg₂ at 0.7 Å, Se₂ at 1.4 Å", "ScPdSb(100) is made neutral by a partly filled outer plane, and ends, before relaxing and in 2 cells of its face, in Pd, Sc₂Sb₂ at 1.6 Å"], "other_endings": [], "bonding": "shortest distance across 2.70 Å (Sc–Se, the film's atom first); contacts within 1.17 times their covalent radii and 0.7 Å of both atoms' shortest: Sc–Se 4.8 per nm² at 2.70–2.71 Å, Pd–Mg 2.4 per nm² at 2.73 Å, Pd–Se 4.8 per nm² at 2.76–2.87 Å, Sb–Mg 2.4 per nm² at 3.16 Å", "structure": {"cell_A": [[6.441, 0.0, 0.0], [0.0, 6.441, 0.0], [0.0, 0.0, 53.76]], "symbols": "Se Se Mg Mg Se Se Se Se Mg Mg Se Se Se Se Mg Mg Se Se Se Se Mg Mg Se Se Se Se Mg Mg Se Se Se Se Mg Mg Se Se Pd Sc Sb Sc Sb Pd Pd Sc Sb Sc Sb Pd Pd Sc Sb Sc Sb Pd Pd Sc Sb Sc Sb Pd Pd Sc Sb Sc Sb Pd Pd Sc Sb Sc Sb Pd Pd Sc Sb Sc Sb Pd", "substrate_atoms": 36, "positions_from_the_learned_potential_A": [[3.93, 4.03, 7.01], [5.73, 0.81, 7.02], [6.32, 3.25, 7.94], [3.34, 0.03, 7.94], [2.53, 2.61, 8.34], [0.69, 5.83, 8.34], [3.93, 5.73, 10.37], [5.73, 2.51, 10.37], [0.03, 6.42, 10.96], [3.18, 3.2, 10.96], [2.53, 0.69, 11.69], [0.69, 3.91, 11.69], [3.91, 3.91, 13.54], [5.76, 0.69, 13.54], [0.0, 3.22, 14.22], [3.22, 0.0, 14.22], [2.53, 2.53, 14.91], [0.69, 5.76, 14.91], [3.91, 5.76, 16.76], [5.76, 2.53, 16.76], [0.0, 0.0, 17.44], [3.22, 3.22, 17.44], [2.53, 0.69, 18.13], [0.69, 3.91, 18.13], [3.91, 3.9, 20.0], [5.75, 0.68, 19.97], [0.01, 3.2, 20.61], [3.22, 0.01, 20.6], [2.54, 2.53, 21.38], [0.7, 5.74, 21.32], [3.91, 5.74, 23.23], [5.7, 2.5, 23.15], [0.02, 0.05, 23.77], [3.25, 3.22, 23.95], [2.46, 0.7, 24.56], [0.66, 3.88, 24.49], [1.74, 5.27, 46.75], [3.43, 0.51, 45.6], [0.03, 0.54, 45.78], [0.06, 3.58, 45.61], [3.46, 3.55, 45.78], [1.74, 2.05, 44.12], [4.96, 5.27, 44.12], [3.35, 3.65, 42.61], [0.13, 3.66, 42.58], [0.12, 0.44, 42.61], [3.35, 0.43, 42.58], [1.74, 5.26, 41.06], [4.96, 2.04, 41.06], [3.35, 0.43, 39.5], [0.12, 0.43, 39.5], [0.12, 3.65, 39.5], [3.35, 3.65, 39.5], [1.74, 2.04, 37.95], [4.96, 5.26, 37.95], [3.35, 3.65, 36.39], [0.12, 3.65, 36.39], [0.12, 0.43, 36.39], [3.35, 0.43, 36.39], [1.74, 5.26, 34.84], [4.96, 2.04, 34.84], [3.35, 0.43, 33.28], [0.12, 0.43, 33.28], [0.12, 3.65, 33.28], [3.35, 3.65, 33.28], [1.74, 2.04, 31.73], [4.96, 5.26, 31.73], [3.34, 3.67, 30.17], [0.13, 3.66, 30.2], [0.13, 0.43, 30.18], [3.34, 0.43, 30.19], [1.74, 5.27, 28.63], [4.95, 2.04, 28.67], [3.33, 0.44, 27.08], [0.15, 0.52, 27.07], [0.24, 3.53, 27.13], [3.34, 3.6, 27.06], [5.06, 5.23, 25.76]], "relaxed_positions_A": [[3.93, 4.03, 7.01], [5.73, 0.81, 7.02], [6.32, 3.25, 7.94], [3.34, 0.03, 7.94], [2.53, 2.61, 8.34], [0.69, 5.83, 8.34], [3.93, 5.73, 10.37], [5.73, 2.51, 10.37], [0.03, 6.42, 10.96], [3.18, 3.2, 10.96], [2.53, 0.69, 11.69], [0.69, 3.91, 11.69], [3.91, 3.91, 13.54], [5.76, 0.69, 13.54], [0.0, 3.22, 14.22], [3.22, 0.0, 14.22], [2.53, 2.53, 14.91], [0.69, 5.76, 14.91], [3.91, 5.76, 16.76], [5.76, 2.53, 16.76], [0.0, 0.0, 17.44], [3.22, 3.22, 17.44], [2.53, 0.69, 18.13], [0.69, 3.91, 18.13], [3.89, 3.89, 19.99], [5.75, 0.67, 19.96], [-0.01, 3.19, 20.65], [3.23, -0.0, 20.65], [2.52, 2.53, 21.38], [0.7, 5.73, 21.32], [3.91, 5.72, 23.22], [5.67, 2.47, 23.15], [0.01, 0.04, 23.79], [3.23, 3.22, 23.98], [2.45, 0.68, 24.61], [0.64, 3.89, 24.5], [1.76, 5.31, 46.81], [3.44, 0.56, 45.66], [0.05, 0.58, 45.84], [0.08, 3.63, 45.67], [3.47, 3.59, 45.84], [1.76, 2.09, 44.18], [4.98, 5.31, 44.18], [3.37, 3.7, 42.68], [0.15, 3.7, 42.64], [0.14, 0.48, 42.68], [3.36, 0.48, 42.64], [1.75, 5.31, 41.12], [4.97, 2.09, 41.12], [3.36, 0.48, 39.56], [0.14, 0.48, 39.56], [0.14, 3.7, 39.56], [3.36, 3.7, 39.56], [1.75, 2.09, 38.01], [4.97, 5.31, 38.01], [3.36, 3.7, 36.45], [0.14, 3.7, 36.45], [0.14, 0.48, 36.45], [3.36, 0.48, 36.45], [1.75, 5.31, 34.9], [4.97, 2.09, 34.9], [3.36, 0.48, 33.34], [0.14, 0.48, 33.34], [0.14, 3.7, 33.34], [3.36, 3.7, 33.34], [1.75, 2.09, 31.79], [4.97, 5.31, 31.79], [3.36, 3.7, 30.22], [0.14, 3.7, 30.25], [0.15, 0.47, 30.23], [3.36, 0.48, 30.24], [1.75, 5.32, 28.69], [4.98, 2.08, 28.72], [3.36, 0.46, 27.14], [0.17, 0.54, 27.11], [0.24, 3.6, 27.16], [3.35, 3.65, 27.11], [5.07, 5.27, 25.81]], "largest_force_eV_per_A": 0.031}, "run_times": ["structure search with the learned potential PET-MAD and D3 (78 atoms): 119 s on 16 vCPUs (AMD EPYC).", "r²SCAN+rVV10 potentials and edges of a bulk crystal in our DFT code, 2 runs (3 to 12 atoms): 10 to 12 s each on 16 vCPUs (Intel Xeon).", "HSE06 band edges of a bulk crystal in our DFT code, 2 runs (3 to 12 atoms): 9 to 14 s each on 16 vCPUs (AMD EPYC).", "r²SCAN+rVV10 relaxation of a slab in our DFT code, 3 runs (36 to 78 atoms): 25 to 372 s each on 16 vCPUs (AMD EPYC).", "r²SCAN+rVV10 single point of a slab in our DFT code, 3 runs (36 to 78 atoms): 36 to 118 s each on 16 vCPUs (AMD EPYC)."]}